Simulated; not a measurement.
{"series": "Adsorption of the radicals CH3, NH2, OH and F on Si(100)-(2×1), with one NH₂ and one H on each dimer, and every NH₂ on the same side of the row", "what_changes": "the element", "about": "These values are gathered from the members' own records, and the series may have further members that aren't given here. A pair of members is compared in the methods that have both. The methods disagree on it if two put it in opposite orders, each by more than any stated margin, and it's otherwise too close to tell if one is within that margin. Signs are counted likewise. A percentage is null where the mean size is within the margin. Agreement between methods doesn't show that they're right.", "quantities": [{"quantity": "adsorption energy, in eV", "methods_and_checks": ["Plane-wave PAW DFT, with one adsorbate in a periodic slab's cell. A learned potential proposed the poses, r²SCAN+rVV10 relaxed the best, and the other functionals took its lowest structure, which they relaxed again on metals and left as it was elsewhere, so another form may be lower in them. Each value is for the lowest structure found in which the adsorbate stays whole, counted from the clean slab and the free adsorbate, and is negative for binding. A member that reacted in every start, or in effect in its lowest structure, is missing. Reactions weren't searched for and no barrier was calculated, so a member with no remark on a lower product may be only metastable too. Members can also differ in their cell, as each one's coverage shows, and unlike surfaces in their slab's thickness and in how fully they're ended."], "members": [{"member": "NH2", "note": "0.8 per nm²; N bonded to the surface's Si at 1.73 Å, with 1 Si–Si bond of the slab opened; the search also met a lower product of a reaction, at -2.37 eV in r²SCAN+rVV10; that product may have a partly filled band, so its energy may depend more than usual on the coverage; its class is unchecked against measurements; its own record has a doubt", "r²SCAN+rVV10": -1.8, "rev-vdW-DF2": -1.9, "RPBE-D3": -1.73, "HSE06-D3": -1.86, "ωB97M-V": -1.84}, {"member": "OH", "note": "0.8 per nm²; O bonded to the surface's Si at 1.63 Å, hydrogen-bonded, with 1 Si–Si bond of the slab opened; its class is unchecked against measurements", "r²SCAN+rVV10": -2.93, "rev-vdW-DF2": -3.03, "RPBE-D3": -2.79, "HSE06-D3": -2.86, "ωB97M-V": -2.82}, {"member": "F", "note": "0.8 per nm²; F bonded to the surface's Si at 1.62 Å, with 1 Si–Si bond of the slab opened, reaching below the outermost atoms; its class is unchecked against measurements", "r²SCAN+rVV10": -3.98, "rev-vdW-DF2": -4.06, "RPBE-D3": -3.76, "HSE06-D3": -3.76, "ωB97M-V": -3.84}], "agreement": {"margin": 0.05, "all methods": {"on_each_member's_sign": {"agree": 3, "disagree": 0}, "on_each_pair's_order": {"agree": 3, "disagree": 0}}, "rev-vdW-DF2 against r²SCAN+rVV10": {"on_each_member's_sign": {"agree": 3, "disagree": 0}, "on_each_pair's_order": {"agree": 3, "disagree": 0}, "mean_difference": -0.0933, "mean_absolute_difference_as_percent_of_the_mean_size": 3.2, "mean_absolute_difference_in_changes_between_members_as_percent_of_their_mean_size": 0.9}, "RPBE-D3 against r²SCAN+rVV10": {"on_each_member's_sign": {"agree": 3, "disagree": 0}, "on_each_pair's_order": {"agree": 3, "disagree": 0}, "mean_difference": 0.143, "mean_absolute_difference_as_percent_of_the_mean_size": 4.9, "mean_absolute_difference_in_changes_between_members_as_percent_of_their_mean_size": 6.9}, "HSE06-D3 against r²SCAN+rVV10": {"on_each_member's_sign": {"agree": 3, "disagree": 0}, "on_each_pair's_order": {"agree": 3, "disagree": 0}, "mean_difference": 0.0767, "mean_absolute_difference_as_percent_of_the_mean_size": 4.0, "mean_absolute_difference_in_changes_between_members_as_percent_of_their_mean_size": 12.8}, "ωB97M-V against r²SCAN+rVV10": {"on_each_member's_sign": {"agree": 3, "disagree": 0}, "on_each_pair's_order": {"agree": 3, "disagree": 0}, "mean_difference": 0.07, "mean_absolute_difference_as_percent_of_the_mean_size": 3.3, "mean_absolute_difference_in_changes_between_members_as_percent_of_their_mean_size": 8.3}}}]}